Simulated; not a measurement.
{"series": "A free film of polar orthorhombic (Pca2₁) HfO2 with (111) faces, 5 layers of cations thick, at its crystal's own lattice, with n × (HF taken up) on each face of the cell", "what_changes": "the number n", "about": "These values are gathered from the members' own records, and the series may have further members that aren't given here. A pair of members is compared in the methods that have both. The methods disagree on it if two put it in opposite orders, each by more than any stated margin, and it's otherwise too close to tell if one is within that margin. Signs are counted likewise. A percentage is null where the mean size is within the margin. Agreement between methods doesn't show that they're right.", "quantities": [{"quantity": "the film's energy over the compound's usual crystal, against free HF at 0 K, in meV per cation", "methods_and_checks": ["Single points, in VASP unless another code is named, on r²SCAN+rVV10 structures that the learned potential PET-MAD searched, at 0 K with static nuclei. One-shot HSE06 is HSE06's energy and levels on r²SCAN+rVV10's orbitals, without self-consistency. It hasn't been checked against measurements. A search with twice the effort, from another seed, found a lower form, by over 0.02 J/m², in 3 of 34 films with an ending or moved ions that keep their phase. The largest gain was 0.09 J/m², or 8% of their mean surface energy. The records give the forms so found, but a film with no such start may have missed as much."], "members": [{"member": "n = 1", "note": "Its faces have over 11 μC/cm² of uncancelled charge.", "r²SCAN+rVV10": 308.0, "r²SCAN": 262.3, "PBEsol": 251.0, "LDA": 272.3, "one-shot HSE06": 248.5}, {"member": "n = 4", "note": "Its faces have over 11 μC/cm² of uncancelled charge. Some of its molecules are on no cation, and its levels depend on how those are turned, so they aren't compared.", "r²SCAN+rVV10": -174.8, "r²SCAN": -186.1, "PBEsol": -162.0, "LDA": -243.7, "one-shot HSE06": -136.8}], "agreement": {"margin": 3.0, "all methods": {"on_each_member's_sign": {"agree": 2, "disagree": 0}, "on_each_pair's_order": {"agree": 1, "disagree": 0}}, "r²SCAN against r²SCAN+rVV10": {"on_each_member's_sign": {"agree": 2, "disagree": 0}, "on_each_pair's_order": {"agree": 1, "disagree": 0}, "mean_difference": -28.5, "mean_absolute_difference_as_percent_of_the_mean_size": 11.8, "mean_absolute_difference_in_changes_between_members_as_percent_of_their_mean_size": 7.1}, "PBEsol against r²SCAN+rVV10": {"on_each_member's_sign": {"agree": 2, "disagree": 0}, "on_each_pair's_order": {"agree": 1, "disagree": 0}, "mean_difference": -22.1, "mean_absolute_difference_as_percent_of_the_mean_size": 14.5, "mean_absolute_difference_in_changes_between_members_as_percent_of_their_mean_size": 14.5}, "LDA against r²SCAN+rVV10": {"on_each_member's_sign": {"agree": 2, "disagree": 0}, "on_each_pair's_order": {"agree": 1, "disagree": 0}, "mean_difference": -52.3, "mean_absolute_difference_as_percent_of_the_mean_size": 21.7, "mean_absolute_difference_in_changes_between_members_as_percent_of_their_mean_size": 6.9}, "one-shot HSE06 against r²SCAN+rVV10": {"on_each_member's_sign": {"agree": 2, "disagree": 0}, "on_each_pair's_order": {"agree": 1, "disagree": 0}, "mean_difference": -10.8, "mean_absolute_difference_as_percent_of_the_mean_size": 20.2, "mean_absolute_difference_in_changes_between_members_as_percent_of_their_mean_size": 20.2}}}, {"quantity": "the energy of the change from the bare film, against free HF at 0 K, in eV for each (HF taken up)", "methods_and_checks": ["Single points, in VASP unless another code is named, on r²SCAN+rVV10 structures that the learned potential PET-MAD searched, at 0 K with static nuclei. One-shot HSE06 is HSE06's energy and levels on r²SCAN+rVV10's orbitals, without self-consistency. It hasn't been checked against measurements. A search with twice the effort, from another seed, found a lower form, by over 0.02 J/m², in 3 of 34 films with an ending or moved ions that keep their phase. The largest gain was 0.09 J/m², or 8% of their mean surface energy. The records give the forms so found, but a film with no such start may have missed as much."], "members": [{"member": "n = 1", "note": "Its faces have over 11 μC/cm² of uncancelled charge.", "r²SCAN+rVV10": -2.311, "r²SCAN": -2.204, "PBEsol": -2.077, "LDA": -2.441, "one-shot HSE06": -2.037}, {"member": "n = 4", "note": "Its faces have over 11 μC/cm² of uncancelled charge. Some of its molecules are on no cation, and its levels depend on how those are turned, so they aren't compared.", "r²SCAN+rVV10": -1.785, "r²SCAN": -1.672, "PBEsol": -1.552, "LDA": -1.9, "one-shot HSE06": -1.473}], "agreement": {"margin": 0.03, "all methods": {"on_each_member's_sign": {"agree": 2, "disagree": 0}, "on_each_pair's_order": {"agree": 1, "disagree": 0}}, "r²SCAN against r²SCAN+rVV10": {"on_each_member's_sign": {"agree": 2, "disagree": 0}, "on_each_pair's_order": {"agree": 1, "disagree": 0}, "mean_difference": 0.11, "mean_absolute_difference_as_percent_of_the_mean_size": 5.4, "mean_absolute_difference_in_changes_between_members_as_percent_of_their_mean_size": 1.1}, "PBEsol against r²SCAN+rVV10": {"on_each_member's_sign": {"agree": 2, "disagree": 0}, "on_each_pair's_order": {"agree": 1, "disagree": 0}, "mean_difference": 0.233, "mean_absolute_difference_as_percent_of_the_mean_size": 11.4, "mean_absolute_difference_in_changes_between_members_as_percent_of_their_mean_size": 0.2}, "LDA against r²SCAN+rVV10": {"on_each_member's_sign": {"agree": 2, "disagree": 0}, "on_each_pair's_order": {"agree": 1, "disagree": 0}, "mean_difference": -0.122, "mean_absolute_difference_as_percent_of_the_mean_size": 6.0, "mean_absolute_difference_in_changes_between_members_as_percent_of_their_mean_size": 2.9}, "one-shot HSE06 against r²SCAN+rVV10": {"on_each_member's_sign": {"agree": 2, "disagree": 0}, "on_each_pair's_order": {"agree": 1, "disagree": 0}, "mean_difference": 0.293, "mean_absolute_difference_as_percent_of_the_mean_size": 14.3, "mean_absolute_difference_in_changes_between_members_as_percent_of_their_mean_size": 7.2}}}, {"quantity": "the polar shift in the film's middle, as a percentage of the crystal's", "methods_and_checks": ["Single points, in VASP unless another code is named, on r²SCAN+rVV10 structures that the learned potential PET-MAD searched, at 0 K with static nuclei. One-shot HSE06 is HSE06's energy and levels on r²SCAN+rVV10's orbitals, without self-consistency. It hasn't been checked against measurements. A search with twice the effort, from another seed, found a lower form, by over 0.02 J/m², in 3 of 34 films with an ending or moved ions that keep their phase. The largest gain was 0.09 J/m², or 8% of their mean surface energy. The records give the forms so found, but a film with no such start may have missed as much. With hydrogen on the faces, the levels depend on which of several nearly tied arrangements is lowest. In 33 of our first 94 watered films with several forms, those within 0.1 eV of each other differed by over 0.5 eV in the vacuum's step, and by up to 1.9 eV, or 30% of an ionisation energy."], "members": [{"member": "n = 1", "note": "Its faces have over 11 μC/cm² of uncancelled charge.", "r²SCAN+rVV10": 72.0}, {"member": "n = 4", "note": "Its faces have over 11 μC/cm² of uncancelled charge. Some of its molecules are on no cation, and its levels depend on how those are turned, so they aren't compared.", "r²SCAN+rVV10": 75.0}]}]}